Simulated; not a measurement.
{"formula": "Fr2TeSe8", "space_group": "P-1", "property": "electric field gradients and quadrupole couplings", "method": {"name": "r²SCAN+rVV10", "program": "dft", "known_error": "In our tests on 74 crystals, 83 quadrupole couplings of various elements lay typically 10% from the measured ones, and within 25% four times in five, though small ones can be far off."}, "notes": ["The gradients are for atoms at rest. Vzz is the tensor's principal value of largest size. A site's number counts its element's sites in the structure's order.", "Spin–orbit coupling is left out, which can move the gradients at and beside Te. In our tests it moved some heavy elements' by next to nothing, and Bi's in Bi₂Se₃ by over half.", "We haven't compared a gradient at Fr with measurement, so the known error doesn't cover it.", "The remaining notes are on the crystal's structure and ground state.", "Nearly all the compounds of Fr from which the hull is built are copies of like elements' compounds, so a missing competing phase is likelier than usual."], "caution": "Some of these results are doubtful; see the notes after them.", "structure": {"cell": {"a": 5.487, "b": 6.821, "c": 10.585, "alpha": 78.24, "beta": 86.41, "gamma": 82.25}, "sites": [["Fr", "2i", 0.3668, 0.7088, 0.7394], ["Te", "1a", 0, 0, 0], ["Se", "2i", 0.1518, 0.8763, 0.3811], ["Se", "2i", 0.1329, 0.353, 0.5543], ["Se", "2i", 0.1602, 0.3691, 0.0304], ["Se", "2i", 0.3509, 0.8259, 0.186]], "relaxed_in": "r²SCAN+rVV10", "starting_structure": "a guess, made by putting other elements into another crystal's structure, with its cell estimated from like compounds, by learned potentials and a fit to DFT's volumes"}, "values": {"sites": {"Fr": {"Vzz_1e21_V_per_m2": -5.76, "asymmetry": 0.41, "Vzz_axis": "towards a neighbouring Se"}, "Te": {"Vzz_1e21_V_per_m2": -105, "asymmetry": 0.08}, "Se1": {"Vzz_1e21_V_per_m2": -54.3, "asymmetry": 0.58}, "Se2": {"Vzz_1e21_V_per_m2": -60.9, "asymmetry": 0.37}, "Se3": {"Vzz_1e21_V_per_m2": 50.0, "asymmetry": 0.82}, "Se4": {"Vzz_1e21_V_per_m2": 51.5, "asymmetry": 0.56}}}, "ground_state": {"method": "r²SCAN+rVV10", "program": "dft", "energy_above_hull_meV_per_atom": 47, "magnetic_order": "none"}, "notes_on_the_results": {"notes": ["Where the asymmetry is near 1, Vzz's sign and axis say little.", "The remaining notes are on the crystal's structure and ground state.", "The crystal's relaxation moved far from the starting structure.", "In r²SCAN+rVV10, a gap as narrow as this crystal's is often half the real one, or less."]}, "run_times": {"this_property": ["r²SCAN+rVV10 single point with electric field gradients (11 atoms, 108 k-points): 35 s on 16 vCPUs (Intel Xeon)."]}}